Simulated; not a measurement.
{"series": "The 180° wall on (21-30), an IDB* with a kink every 2½ cells, whose step moves those kinks, in AlN with about 12% of its Al replaced, in arrangement 3", "what_changes": "the guests", "about": "These values are gathered from the members' own records, and the series may have further members that aren't given here. A pair of members is compared in the methods that have both. The methods disagree on it if two put it in opposite orders, each by more than any stated margin, and it's otherwise too close to tell if one is within that margin. Signs are counted likewise. A percentage is null where the mean size is within the margin. Agreement between methods doesn't show that they're right.", "quantities": [{"quantity": "the wall's energy, in mJ/m²", "methods_and_checks": ["Plane-wave PAW DFT at 0 K in the DFT code. The structures are r²SCAN+rVV10's, and the other methods are single points on those, scaled to their own lattices. No directly measured wall energy was found to check these against."], "members": [{"member": "B", "r²SCAN+rVV10": 297.0, "r²SCAN": 282.0, "PBEsol": 293.0, "LDA": 310.0, "HSE06": 285.0}, {"member": "Sc", "r²SCAN+rVV10": 243.0, "r²SCAN": 232.0, "PBEsol": 235.0, "LDA": 247.0, "HSE06": 232.0}], "agreement": {"margin": 10.0, "all methods": {"on_each_member's_sign": {"agree": 2, "disagree": 0}, "on_each_pair's_order": {"agree": 1, "disagree": 0}}, "r²SCAN against r²SCAN+rVV10": {"on_each_member's_sign": {"agree": 2, "disagree": 0}, "on_each_pair's_order": {"agree": 1, "disagree": 0}, "mean_difference": -13.0, "mean_absolute_difference_as_percent_of_the_mean_size": 4.8, "mean_absolute_difference_in_changes_between_members_as_percent_of_their_mean_size": 7.4}, "PBEsol against r²SCAN+rVV10": {"on_each_member's_sign": {"agree": 2, "disagree": 0}, "on_each_pair's_order": {"agree": 1, "disagree": 0}, "mean_difference": -6.0, "mean_absolute_difference_as_percent_of_the_mean_size": 2.2, "mean_absolute_difference_in_changes_between_members_as_percent_of_their_mean_size": 7.4}, "LDA against r²SCAN+rVV10": {"on_each_member's_sign": {"agree": 2, "disagree": 0}, "on_each_pair's_order": {"agree": 1, "disagree": 0}, "mean_difference": 8.5, "mean_absolute_difference_as_percent_of_the_mean_size": 3.1, "mean_absolute_difference_in_changes_between_members_as_percent_of_their_mean_size": 16.7}, "HSE06 against r²SCAN+rVV10": {"on_each_member's_sign": {"agree": 2, "disagree": 0}, "on_each_pair's_order": {"agree": 1, "disagree": 0}, "mean_difference": -11.5, "mean_absolute_difference_as_percent_of_the_mean_size": 4.3, "mean_absolute_difference_in_changes_between_members_as_percent_of_their_mean_size": 1.9}}}]}